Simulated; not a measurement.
{"property": "local vibrational modes of a defect", "host": "wurtzite AlN", "formula": "AlN", "defect": "B on a site of Al paired with C on a site of N", "symbol": "B_Al–C_N", "charge": "0", "space_group_of_the_host": "P6_3mc", "series": ["Local modes of B on a site of Al paired with another defect, in wurtzite AlN", "Local modes of B_Al–C_N in wurtzite AlN, by charge", "Local modes of B_Al–C_N(0) across hosts"], "method": "Every value is calculated by DFT, and not measured, in the plane-wave PAW program VASP 6.6.1, and is in the meta-GGA r²SCAN unless it's under another method's name. The cell has 72 sites, on the lattice of r²SCAN in our DFT code, with one mean-value k-point, a cutoff of 500 eV and the PAW files Al, B_GW, C_GW_new and N_GW_new. Each run began with a rough one in PBEsol. The form and spin that it starts from were the lowest at this charge in HSE06, in a search of many sites, shapes and spins in our DFT code, on an earlier build, in which this charge is stable for some Fermi levels. That leaves out states whose carrier spreads into the host's bands. Such a search misses a lower form in about 4% of cases. r²SCAN relaxed that start, and moved each light atom (C#2 and B#1) by ±0.02 Å along three axes. The other force constants began as the perfect supercell's in r²SCAN, with guessed springs for new bonds. Those that a local mode needs were then calculated, by further moves along it, until at least 95% of it lay along calculated moves. That analysis is by our own code. To compare methods, the screened hybrid HSE06 and the GGAs PBEsol and RPBE were each set to relax the defect in that cell, and to move one light atom there along its stiffest axis. All keep that one lattice. Each method's own would change its values. There is no dispersion term, spin–orbit coupling, temperature or zero-point expansion of the lattice.", "lab_check": "For modes of heavier atoms, r²SCAN passed a check against 45 measured lines in semiconductors, with none in an oxide. It found no mode for one. Its harmonic values of the rest were 2.0% off on average and 9% at worst, and its changes between defects in one host were 8% off, with the right sign in 269 of the 270 that were over 3%. HSE06 was about 2% off, and PBEsol and RPBE 3 to 4% too low. Over both H and heavier atoms, 45 isotope shifts were 4.6% off. Most of the measured lines were read in abstracts, reviews and tables, and no mode in a gap of the host's bands was among them.", "known_error": "In 95 defects in oxides, nitrides and other crystals with wide gaps, a cell of about twice this size changed local modes by 0.5% on average and 2.6% at most, but for one that relaxed otherwise. A 2×2×2 k-mesh changed those of about 120 defects by 0.2% on average and 3% at most. Harder PAW files at 950 eV changed 115 defects' modes by 0.5% on average and 7% at most. Moving every atom changed three defects' by at most 0.2%. A mode near a band's edge can count as local in one cell and not in another, and one can be missed if it's weakly localised, above all in a gap, or if it lies mostly on a displaced neighbour. Under 1,000 cm⁻¹ HSE06's values, which come from its forces, are now and then rough. ", "definitions": "A local mode here lies outside the perfect crystal's phonon bands (over 1% above their top, or in a gap and 2.5% clear of them), and has at least 30% of its kinetic energy on the light atoms and their neighbours. The defect's other atoms may have modes of their own, which are given apart, and only where they were calculated and lie over 2% above the bands. The point group is that of the atoms within about 3 Å of the defect, to 0.05 Å. Modes that it makes degenerate are given as one, at their mean, since the cell's shape and its k-points can split them, and can lower the point group too. Wavenumbers are harmonic unless they're called anharmonic, and are for each element's commonest isotope. Whether a mode shows in infrared absorption or Raman scattering isn't calculated. A light atom's force constants and own wavenumbers are with every other atom held, along its three principal axes, and aren't lines of a spectrum. Its quartiles are those of the wavenumbers among which its kinetic energy along that axis is shared once all atoms move. Inside the host's bands these are rough, since they rest mostly on the perfect crystal's force constants, and are no sharp lines. A small v is a vacancy.", "structure_in_r²SCAN": {"shape": "One B lies on a 4-fold site of Al, with 1 C at 1.65 Å and 3 N at 1.67 to 1.71 Å. One C lies 0.31 Å from a 4-fold site of N, with 1 B at 1.65 Å and 3 Al at 2.00 to 2.09 Å. Those two atoms are 1.65 Å apart.", "point_group": "C1, but within 0.15 Å of Cs", "atoms_Å": {"B#1": "0.000 0.000 0.000", "C#2": "1.341 -0.811 -0.507", "N#3": "0.014 -0.005 1.672", "N#4": "0.004 1.608 -0.572", "N#5": "-1.387 -0.812 -0.579", "Al#6": "1.533 -2.745 -0.048", "Al#7": "3.141 0.033 -0.096", "Al#8": "1.605 -0.897 -2.579"}, "largest_force_left_eV/Å": 0.009}, "electrons_in_r²SCAN": {"net_spin_μB": 1, "moments_in_the_atoms'_spheres_μB": {"C#2": 0.36}, "least_gap_within_one_spin_at_the_k_point_eV": 1.07, "energies_of_other_net_spins_above_it_unrelaxed_eV": {"3 μB": 5.22}}, "top_of_the_host's_phonon_bands_in_r²SCAN": "898 cm⁻¹, from the force constants of a perfect cell of 160 sites. Those lack the long-range field of the longest longitudinal optical waves, which may lie higher, or in a gap. Without that field a gap among the optical bands can also close, and a mode in it then isn't listed.", "local_modes": "In r²SCAN none was found about C#2 and B#1, whose motion is shared among the host's own modes, or only weakly localised.", "light_atoms_in_r²SCAN": [{"atom": "C#2", "neighbours_Å": {"B#1": 1.647, "Al#6": 1.998, "Al#7": 2.03, "Al#8": 2.091}, "principal_axes": [{"axis": "-0.78 0.59 0.21", "force_constant_eV/Å²": 22.5, "own_wavenumber_cm⁻¹": 715, "quartiles_cm⁻¹": [560, 760, 860]}, {"axis": "-0.37 -0.70 0.61", "force_constant_eV/Å²": 16.2, "own_wavenumber_cm⁻¹": 606, "quartiles_cm⁻¹": [520, 630, 680]}, {"axis": "0.51 0.40 0.76", "force_constant_eV/Å²": 11.0, "own_wavenumber_cm⁻¹": 499, "quartiles_cm⁻¹": [410, 500, 550]}]}, {"atom": "B#1", "neighbours_Å": {"C#2": 1.647, "N#3": 1.672, "N#4": 1.707, "N#5": 1.708}, "principal_axes": [{"axis": "-0.81 0.47 0.35", "force_constant_eV/Å²": 22.9, "own_wavenumber_cm⁻¹": 752, "quartiles_cm⁻¹": [560, 790, 910]}, {"axis": "-0.27 -0.83 0.49", "force_constant_eV/Å²": 12.4, "own_wavenumber_cm⁻¹": 554, "quartiles_cm⁻¹": [480, 510, 580]}, {"axis": "0.52 0.30 0.80", "force_constant_eV/Å²": 10.6, "own_wavenumber_cm⁻¹": 511, "quartiles_cm⁻¹": [430, 510, 540]}]}], "own_wavenumber_of_B#1_along_its_stiffest_axis": {"by_method_cm⁻¹": {"r²SCAN": 752, "HSE06": 773, "PBEsol": 753, "RPBE": 753}, "methods'_range_as_%_of_their_mean": 2.7}, "bonds_by_method_Å": {"B#1–C#2": {"r²SCAN": 1.647, "HSE06": 1.651, "PBEsol": 1.645, "RPBE": 1.645}}, "host_crystal": {"primitive_cell_Å": ["3.1071 0.0000 0.0000", "-1.5536 2.6908 0.0000", "0.0000 0.0000 4.9789"], "supercell_matrices": {"72 sites": [[-3, -1, -1], [3, 1, -1], [0, -3, 1]]}}, "run_times": ["r²SCAN relaxation, force constants and local modes, in VASP, in the small cell (72 atoms): 5,256 s on 16 vCPUs (Intel Xeon).", "HSE06 relaxation and displacements, in VASP, in the small cell (72 atoms): 666 s on 32 vCPUs (Intel Xeon).", "PBEsol relaxation and displacements, in VASP, in the small cell (72 atoms): 344 s on 16 vCPUs (AMD EPYC).", "RPBE relaxation and displacements, in VASP, in the small cell (72 atoms): 248 s on 16 vCPUs (Intel Xeon).", "r²SCAN single point at another spin, in VASP, in the small cell (72 atoms): 155 s on 16 vCPUs (AMD EPYC)."]}